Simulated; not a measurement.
{"material": "Pnma MoO₃(100) on Fd-3m C(110)", "family": "junctions of semiconductors and insulators", "design": {"substrate": "C", "film": "MoO3", "fit": 1}, "method": "One abrupt interface between two stoichiometric slabs in vacuum, at 0 K, with the film strained to the substrate. Indices are on the axes of each space group's standard setting. Each crystal was relaxed beforehand in r²SCAN+rVV10 in VASP. The learned potential PET-MAD ranked its faces and endings, and with D3 chose the arrangement, and but for magnetic metals and some other magnets set the film's thinning and inner displacements and each slab's far face, which DFT holds as they are. r²SCAN+rVV10 in our DFT code (PAW, 480 eV, dipole correction) relaxed up to 6 Å on each side of the interface, and the same atoms of each slab alone, for up to three pairs of endings. The values are those of the pair with the highest work of separation less the cost of its two cuts, which is the potential's less what the bare slabs gain in DFT. A bare slab of diamond, Si, Ge or SiC is then run again, as a single point, from alternating spins on its atoms that lack a fourth neighbour. If that lowers it by over 0.02 J/m², the joined cell is run from the same start. A cell that spin lowers by over 0.005 J/m², and leaves with a force of over 0.3 eV/Å, is relaxed again with it, and each cell's lowest state counts. That is done for the first pair of endings, and for any other that trails it by less than the first's bare slabs gain plus 0.15 J/m², and their ranking then counts each joined cell's gain too. Band edges are those of the unstrained bulk crystals in HSE06, plus any spin–orbit shift, lined up by the atoms' potentials in each slab's middle, and followed to the interface along any field there. The spin–orbit shifts of MoO₃ are from r²SCAN in VASP.", "check_against_measurements": {"summary": "The valence offsets were compared with published measurements on 103 pairs, whatever face was measured, and the conduction offsets on 40, many of them derived from measured gaps. They were 0.91 and 0.93 eV off (root mean square). Half of the valence offsets were within 0.38 eV, but 19 missed by over 1 eV, and the worst by 3.9 eV. Sorted afterwards, those with a face that is said to be made neutral by a partly filled plane, or with a warning of a field, did no better than predicting no change, and those with a gap of over 6 eV were about 1.2 eV off. The work and the dipole are unchecked. About a fifth of the library was added after this comparison: most of its magnets, ordered alloys and semimetals, every crystal of over 24 atoms, and those with Pr, Nd or a noble gas.", "properties": {"valence offset": {"bar": "missed, with a mean error in a change of 0.92 eV, against a bar of 0.35 and 1.76 for predicting no change", "least_change_taken_as_resolved": "0.95 eV"}, "conduction offset": {"bar": "missed, with a mean error in a change of 0.70 eV, against a bar of 0.35 and 1.42 for predicting no change", "least_change_taken_as_resolved": "0.95 eV"}}}, "known_limit": "Our DFT code often warns that a k-mesh, which is shifted off Γ, lacks the crystal's symmetry. For 107 bulk crystals with that warning, the HSE06 gaps were within 0.1 eV of VASP's. Its effect on the slabs is untested.", "warnings": ["Nothing tests how far the two crystals would react in time, or whether this interface could be grown. Other faces, endings or oxygen contents can give very different values."], "caution": "Some of these results are doubtful; see the notes after them.", "substrate": {"formula": "C", "space_group": "Fd-3m", "lattice_lengths_A": [3.559, 3.559, 3.559], "face": "(110)", "cells_in_the_ending": 1, "outer_planes_before_relaxing": "C₂, C₂ at 1.3 Å, C₂ at 2.5 Å", "hse06_gap_eV": 5.3, "r2scan_rvv10_gap_without_spin_orbit_coupling_eV": 4.34, "spin_orbit_coupling_included": false, "bare_ionisation_energy_eV": 6.66, "bare_electron_affinity_eV": 1.35}, "film": {"formula": "MoO3", "space_group": "Pnma", "lattice_lengths_A": [13.616, 3.687, 3.901], "face": "(100)", "cells_in_the_ending": 1, "outer_planes_before_relaxing": "O, MoO at 1.8 Å, O at 2.2 Å", "on_the_relaxed_bare_face": "each element's outermost atom lies at a depth of 0.0 Å for O and 1.7 Å for Mo", "note": "The lattice lengths are the unstrained crystal's, and the bare levels the strained film's.", "hse06_gap_eV": 3.2, "r2scan_rvv10_gap_without_spin_orbit_coupling_eV": 2.25, "spin_orbit_coupling_included": true, "bare_ionisation_energy_eV": 9.52, "bare_electron_affinity_eV": 6.32}, "fit": "2 cells of MoO₃(100) on 3 of C(110), with [010] along [001], in 26.9 Å² and 120 atoms; the film is strained by −3.2% and −3.5% in the plane and +4.9% along its normal", "values": {"valence_offset_eV": -0.93, "conduction_offset_eV": -3.03, "work_of_separation_J_per_m2": 0.91, "shortest_distance_across_A": 1.39, "interface_dipole_eV": 1.94, "alignment": "staggered (type II), with the lower conduction edge in MoO₃ and the higher valence edge in C"}, "standard_errors": {}, "definitions": {"valence_offset_eV": "The film's valence edge less the substrate's.", "conduction_offset_eV": "The film's conduction edge less the substrate's.", "work_of_separation_J_per_m2": "The energy to part the interface into two relaxed slabs, with the film still strained.", "shortest_distance_across_A": "The shortest distance between an atom of the substrate and one of the film.", "interface_dipole_eV": "How far joining raises the film's levels against the substrate's, from where a common vacuum level puts them."}, "search": ["the learned potential PET-MAD, with D3's dispersion, relaxed 32 placings, and has a work of separation of 1.10 J/m² for this one", "C ends, before relaxing and in one cell of its face, in C₂, C₂ at 1.3 Å, C₂ at 2.5 Å", "MoO₃ ends, before relaxing and in one cell of its face, in O, MoO at 1.8 Å, O at 2.2 Å", "the far face of C, away from the interface, is capped with hydrogen, which the count of atoms includes"], "other_endings": [], "bonding": "shortest distance across 1.39 Å (O–C, the film's atom first); contacts within 1.17 times their covalent radii and 0.7 Å of both atoms' shortest: O–C 7.4 per nm² at 1.39 Å", "structure": {"cell_A": [[0.0, 3.559, 0.0], [-7.549, 0.0, 0.0], [0.0, 0.0, 50.4]], "symbols": "C C C C C C C C C C C C C C C C C C C C C C H H C C C C C C C C C C C C C C C C C C C C C C H H C C C C C C C C C C C C C C C C C C C C C C H H O Mo O O O O Mo O O Mo O O O O Mo O O Mo O O O O Mo O O Mo O O O O Mo O O Mo O O O O Mo O O Mo O O O O Mo O", "substrate_atoms": 72, "positions_from_the_learned_potential_A": [[-3.77, 2.65, 8.4], [-5.03, 1.8, 8.4], [-5.03, 0.89, 9.63], [-3.78, 0.0, 9.63], [-3.78, 2.67, 10.89], [-5.03, 1.78, 10.89], [-5.03, 0.89, 12.14], [-3.77, 0.0, 12.14], [-3.77, 2.67, 13.4], [-5.03, 1.78, 13.4], [-5.03, 0.89, 14.66], [-3.77, 0.0, 14.66], [-3.77, 2.67, 15.92], [-5.03, 1.78, 15.92], [-5.03, 0.89, 17.17], [-3.77, 0.0, 17.17], [-3.77, 2.67, 18.43], [-5.03, 1.78, 18.43], [-5.03, 0.88, 19.68], [-3.78, 0.02, 19.72], [-3.75, 2.56, 20.82], [-5.03, 1.78, 20.93], [-3.78, 3.25, 7.49], [-5.03, 1.2, 7.49], [-1.26, 2.65, 8.4], [-2.52, 1.8, 8.4], [-2.52, 0.89, 9.63], [-1.26, 0.0, 9.63], [-1.26, 2.67, 10.89], [-2.52, 1.78, 10.89], [-2.52, 0.89, 12.14], [-1.26, 0.0, 12.14], [-1.26, 2.67, 13.4], [-2.52, 1.78, 13.4], [-2.52, 0.89, 14.66], [-1.26, 0.0, 14.66], [-1.26, 2.67, 15.92], [-2.52, 1.78, 15.92], [-2.52, 0.89, 17.17], [-1.26, 0.0, 17.17], [-1.26, 2.67, 18.43], [-2.52, 1.78, 18.43], [-2.51, 0.87, 19.71], [-1.26, 0.01, 19.68], [-1.26, 2.67, 20.93], [-2.54, 1.9, 20.81], [-1.26, 3.25, 7.49], [-2.52, 1.2, 7.49], [-6.29, 2.65, 8.4], [-0.0, 1.8, 8.4], [-0.0, 0.89, 9.63], [-6.29, 0.0, 9.63], [-6.29, 2.67, 10.89], [-7.55, 1.78, 10.89], [0.0, 0.89, 12.14], [-6.29, 0.0, 12.14], [-6.29, 2.67, 13.4], [0.0, 1.78, 13.4], [0.0, 0.89, 14.66], [-6.29, 0.0, 14.66], [-6.29, 2.67, 15.92], [0.0, 1.78, 15.92], [0.0, 0.89, 17.17], [-6.29, 0.0, 17.17], [-6.29, 2.67, 18.43], [-7.55, 1.78, 18.43], [-0.01, 0.87, 19.71], [-6.29, 0.02, 19.72], [-6.32, 2.55, 20.82], [-7.52, 1.9, 20.82], [-6.29, 3.25, 7.49], [-0.0, 1.2, 7.49], [-4.98, 2.27, 42.91], [-4.89, 2.27, 41.25], [-3.15, 2.27, 40.95], [-5.13, 0.5, 40.63], [-1.3, 2.28, 38.64], [-3.28, 0.5, 38.32], [-1.54, 0.5, 38.02], [-1.46, 0.5, 36.35], [-3.34, 2.27, 35.64], [-3.45, 2.26, 33.98], [-1.41, 2.22, 33.69], [-3.19, 0.47, 33.36], [-3.23, 2.26, 31.48], [-5.01, 0.52, 31.16], [-2.97, 0.47, 30.87], [-3.07, 0.45, 29.2], [-4.96, 2.22, 28.52], [-4.86, 2.27, 26.86], [-3.09, 2.21, 26.59], [-5.04, 0.49, 26.12], [-1.22, 2.11, 24.45], [-3.15, 0.44, 23.9], [-1.34, 0.27, 23.89], [-1.26, 3.46, 22.07], [-1.21, 2.27, 42.91], [-1.11, 2.27, 41.25], [-6.92, 2.27, 40.95], [-1.36, 0.5, 40.63], [-5.07, 2.28, 38.64], [-7.05, 0.5, 38.32], [-5.32, 0.5, 38.02], [-5.23, 0.5, 36.35], [-7.12, 2.27, 35.64], [-7.22, 2.26, 33.98], [-5.18, 2.22, 33.69], [-6.96, 0.47, 33.36], [-7.0, 2.26, 31.48], [-1.24, 0.52, 31.16], [-6.74, 0.47, 30.87], [-6.84, 0.45, 29.2], [-1.18, 2.22, 28.52], [-1.09, 2.16, 26.86], [-6.86, 2.21, 26.59], [-1.26, 0.38, 26.12], [-4.99, 2.31, 24.45], [-6.93, 0.43, 23.9], [-5.11, 0.6, 23.89], [-5.03, 0.99, 22.08]], "relaxed_positions_A": [[-3.77, 2.65, 8.4], [-5.03, 1.8, 8.4], [-5.03, 0.89, 9.63], [-3.78, 0.0, 9.63], [-3.78, 2.67, 10.89], [-5.03, 1.78, 10.89], [-5.03, 0.89, 12.14], [-3.77, 0.0, 12.14], [-3.77, 2.67, 13.4], [-5.03, 1.78, 13.4], [-5.03, 0.89, 14.66], [-3.77, 0.0, 14.66], [-3.77, 2.67, 15.92], [-5.03, 1.78, 15.92], [-5.03, 0.89, 17.17], [-3.77, 0.0, 17.17], [-3.77, 2.67, 18.43], [-5.03, 1.78, 18.43], [-5.03, 0.87, 19.69], [-3.77, 0.01, 19.72], [-3.76, 2.58, 20.85], [-5.03, 1.77, 20.95], [-3.78, 3.25, 7.49], [-5.03, 1.2, 7.49], [-1.26, 2.65, 8.4], [-2.52, 1.8, 8.4], [-2.52, 0.89, 9.63], [-1.26, 0.0, 9.63], [-1.26, 2.67, 10.89], [-2.52, 1.78, 10.89], [-2.52, 0.89, 12.14], [-1.26, 0.0, 12.14], [-1.26, 2.67, 13.4], [-2.52, 1.78, 13.4], [-2.52, 0.89, 14.66], [-1.26, 0.0, 14.66], [-1.26, 2.67, 15.92], [-2.52, 1.78, 15.92], [-2.52, 0.89, 17.17], [-1.26, 0.0, 17.17], [-1.26, 2.67, 18.44], [-2.52, 1.78, 18.43], [-2.51, 0.88, 19.72], [-1.26, 0.01, 19.69], [-1.26, 2.67, 20.96], [-2.53, 1.87, 20.85], [-1.26, 3.25, 7.49], [-2.52, 1.2, 7.49], [-6.29, 2.65, 8.4], [-0.0, 1.8, 8.4], [-0.0, 0.89, 9.63], [-6.29, 0.0, 9.63], [-6.29, 2.67, 10.89], [-7.55, 1.78, 10.89], [0.0, 0.89, 12.14], [-6.29, 0.0, 12.14], [-6.29, 2.67, 13.4], [0.0, 1.78, 13.4], [0.0, 0.89, 14.66], [-6.29, 0.0, 14.66], [-6.29, 2.67, 15.92], [0.0, 1.78, 15.92], [0.0, 0.89, 17.17], [-6.29, 0.0, 17.17], [-6.29, 2.67, 18.43], [-7.55, 1.78, 18.43], [-0.0, 0.87, 19.71], [-6.29, 0.01, 19.71], [-6.31, 2.58, 20.84], [-7.53, 1.86, 20.84], [-6.29, 3.25, 7.49], [-0.0, 1.2, 7.49], [-5.06, 2.27, 42.94], [-4.96, 2.27, 41.28], [-3.22, 2.27, 40.98], [-5.21, 0.49, 40.66], [-1.37, 2.27, 38.67], [-3.35, 0.5, 38.35], [-1.62, 0.5, 38.05], [-1.53, 0.5, 36.39], [-3.42, 2.27, 35.67], [-3.52, 2.26, 34.01], [-1.48, 2.22, 33.72], [-3.26, 0.47, 33.4], [-3.3, 2.26, 31.51], [-5.09, 0.52, 31.19], [-3.04, 0.46, 30.91], [-3.14, 0.44, 29.24], [-5.03, 2.22, 28.55], [-5.03, 2.27, 26.89], [-3.14, 2.22, 26.64], [-5.03, 0.5, 26.12], [-1.25, 2.11, 24.47], [-3.14, 0.44, 23.88], [-1.25, 0.3, 23.93], [-1.25, 3.48, 22.09], [-1.28, 2.27, 42.94], [-1.19, 2.27, 41.28], [-7.0, 2.27, 40.98], [-1.43, 0.49, 40.66], [-5.15, 2.27, 38.67], [-7.13, 0.5, 38.35], [-5.39, 0.5, 38.05], [-5.31, 0.5, 36.39], [-7.19, 2.27, 35.67], [-7.3, 2.26, 34.01], [-5.26, 2.22, 33.72], [-7.04, 0.47, 33.4], [-7.08, 2.26, 31.51], [-1.31, 0.52, 31.19], [-6.82, 0.46, 30.91], [-6.92, 0.44, 29.24], [-1.26, 2.22, 28.55], [-1.26, 2.17, 26.89], [-6.92, 2.22, 26.64], [-1.25, 0.39, 26.12], [-5.03, 2.33, 24.47], [-6.91, 0.44, 23.88], [-5.03, 0.59, 23.93], [-5.02, 0.97, 22.09]], "largest_force_eV_per_A": 0.258}, "spins_of_the_dangling_bonds": ["from a start with alternating spins, and in our DFT code's spheres, the 6 atoms with dangling bonds on C's joining face keep 0.26 µB, of both signs, when it's bare, and 0.03 to 0.27 µB, of both signs, in the joined cell", "spin on the dangling bonds of its joining face lowers C's bare slab by 0.33 J/m², once it's relaxed again", "starting the dangling bonds with spin lowers the joined cell by 0.27 J/m², once it's relaxed again"], "notes_on_the_results": {"warnings": ["Alone, the slab of C has states deep in its gap, as a face that isn't fully reconstructed does. Its bare levels, the dipole and the work may therefore be far from a real surface's, and so may the line-up where the crystals hardly bond.", "The joined cell has next to no gap in r²SCAN, so the offsets depend on how the states there are filled.", "The dangling bonds' spins were started only in the collinear ways that the method names, on structures that were found without them. r²SCAN often favours magnetism too much, and the real face may have none."]}, "run_times": ["structure search with the learned potential PET-MAD and D3 (120 atoms): 469 s on 16 vCPUs (AMD EPYC).", "r²SCAN+rVV10 potentials and edges of a bulk crystal in our DFT code, 2 runs (2 to 16 atoms): 6 to 7 s each on 16 vCPUs (AMD EPYC).", "HSE06 band edges of a bulk crystal in our DFT code, 2 runs (2 to 16 atoms): 4 to 13 s each on 16 vCPUs (AMD EPYC, Intel Xeon).", "r²SCAN+rVV10 relaxation of a slab in our DFT code, 4 runs (48 to 120 atoms): 60 to 540 s each on 16 vCPUs (AMD EPYC, Intel Xeon).", "r²SCAN+rVV10 single point of a slab in our DFT code, 3 runs (48 to 120 atoms): 16 to 119 s each on 16 vCPUs (AMD EPYC, Intel Xeon).", "r²SCAN+rVV10 single point of a slab, from further starts of its spins, in our DFT code, 4 runs (72 to 120 atoms): 28 to 296 s each on 16 vCPUs (AMD EPYC).", "r²SCAN+rVV10 relaxation of a slab, from further starts of its spins, in our DFT code, 2 runs (72 to 120 atoms): 216 to 742 s each on 16 vCPUs (AMD EPYC, Intel Xeon).", "HSE06 band edges of C, at listed points and over the zone, in our DFT code (2 atoms): 6 s on 16 vCPUs (AMD EPYC).", "HSE06 band edges of MoO₃, at listed points and over the zone, in our DFT code (16 atoms): 18 s on 16 vCPUs (Intel Xeon)."]}